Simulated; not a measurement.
{"formula": "RbTiPo2", "space_group": "C2/c", "property": "a calculation that gave no result", "of": {"calculation": "magnetocrystalline anisotropy", "settings": {"functional": "r2SCAN", "self-consistent": false}}, "method": {"name": "magnetocrystalline anisotropy, for the crystal as relaxed in r²SCAN+rVV10", "program": "dft"}, "notes": ["The remaining notes are on the crystal's structure and ground state.", "Nearly all the compounds of Po from which the hull is built are copies of like elements' compounds, so a missing competing phase is likelier than usual.", "Without a U, the gap in r²SCAN+rVV10 of a compound with moments on an open d shell can be several times too narrow.", "r²SCAN+rVV10 can choose the wrong magnetic order, or give one to a crystal that really has none."], "caution": "The crystal's structure or ground state is in some doubt; see the notes after the results.", "structure": {"cell": {"a": 8.123, "b": 13.35, "c": 6.506, "beta": 114.63}, "sites": [["Rb", "4e", 0, 0.1394, 0.25], ["Ti", "4e", 0, 0.5022, 0.25], ["Po", "8f", 0.2132, 0.3825, 0.1149]], "relaxed_in": "r²SCAN+rVV10", "starting_structure": "a guess, made by putting other elements into another crystal's structure, with its cell estimated from like compounds, by learned potentials and a fit to DFT's volumes"}, "ground_state": {"method": "r²SCAN+rVV10", "program": "dft", "energy_above_hull_meV_per_atom": 0, "magnetic_order": "antiferromagnetic"}, "notes_on_the_results": {"notes": ["The anisotropy is not settled, since second variation couldn't be solved, and self-consistent runs alone aren't made for an order of so low a symmetry. The finest k-mesh has 24 points, with a smearing of 0.05 eV.", "The remaining notes are on the crystal's structure and ground state.", "The ground state's band edges weren't searched for again with spin–orbit coupling, so its gap with that may be too wide."]}, "run_times": {"this_calculation": ["r²SCAN single point with force-theorem magnetic anisotropy, stopped by an error (16 atoms, 24 k-points, spin-polarised): 2.1 min on 16 vCPUs (Intel Xeon).", "r²SCAN single point (16 atoms, 24 k-points, spin-polarised): 32 s on 16 vCPUs (Intel Xeon).", "pymatgen, Ewald sums of magnetic dipoles: 1 s on 4 vCPUs (Intel Xeon).", "Together these used 43 vCPU-minutes."]}}